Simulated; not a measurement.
{"material": "amorphous Ge₃₉Se₃₀.₅Te₃₀.₅", "family": "chalcogenide glasses", "design": {"Ge": 39, "As": 0, "Sb": 0, "Si": 0, "Ga": 0, "chalcogens": {"Te": 50, "Se": 50}}, "nominal_atomic_percent": {"Ge": 39, "Se": 30.5, "Te": 30.5}, "method": "One small cell of this glass, which a learned potential quenched from the melt. r²SCAN-D3 in the DFT code relaxed the atoms without spin, in a cell whose volume the potential had set, and HSE06 was run on the result. A gap lies between a cell's highest filled and lowest empty levels at Γ. The gap without tail states leaves about four orbitals per hundred atoms out of each band. The formation energy is from the elements' crystals, with no correction. The quench is many orders of magnitude faster than any real melt's, and the glass has no hydrogen or pores, so a deposited film may be denser or lighter. This composition may crystallise or unmix when it is really melted. In tests r²SCAN-D3 lowered the potential's resting cells by 20 to 75 meV/atom, so the potential's structures are approximate.", "check_against_measurements": "None of these values has been checked against measurements.", "atoms_in_the_cell": {"Ge": 31, "Se": 24, "Te": 24}, "shows_crystalline_order": false, "formation_energy_ev_per_atom": -0.057, "r2scan_gap_ev": 0.281, "r2scan_gap_without_tail_states_ev": 0.901, "hse06_gap_ev": 0.446, "hse06_gap_without_tail_states_ev": 1.207, "relaxation": {"converged": true, "steps": 13, "energy_change_ev": -1.548, "largest_force_left_ev_per_angstrom": 0.05}, "structure_from_the_learned_potential": {"cubic_cell_side_angstrom": 13.538, "positions_angstrom": {"Ge": [[3.494, 7.279, 2.58], [4.133, 5.905, 0.619], [10.337, 4.88, 2.464], [3.822, 2.733, 2.569], [12.93, 6.787, 13.234], [9.382, 11.132, 6.018], [12.102, 8.987, 12.305], [11.995, 2.35, 11.159], [12.835, 9.0, 8.275], [5.805, 3.763, 10.309], [11.241, 8.117, 5.116], [7.45, 11.256, 2.624], [1.107, 0.423, 3.29], [11.814, 2.058, 2.498], [4.349, 9.985, 10.112], [2.653, 9.389, 13.189], [1.697, 9.766, 9.128], [7.532, 3.539, 7.069], [11.047, 8.934, 10.054], [8.14, 10.585, 12.866], [4.429, 13.202, 4.115], [8.873, 1.104, 4.932], [9.788, 8.376, 2.031], [12.902, 1.317, 0.415], [7.501, 10.056, 8.825], [5.757, 6.075, 9.194], [0.875, 13.43, 10.184], [11.077, 5.32, 9.404], [6.558, 2.267, 5.154], [1.023, 8.068, 4.869], [4.375, 5.521, 5.422]], "Se": [[4.824, 0.658, 2.007], [7.073, 2.2, 9.014], [12.657, 8.128, 3.17], [7.584, 12.659, 0.653], [11.43, 0.344, 12.344], [1.942, 2.538, 3.994], [7.116, 5.904, 7.211], [8.122, 9.2, 6.677], [2.081, 5.906, 4.013], [9.623, 11.277, 3.624], [12.55, 4.276, 3.066], [5.679, 3.952, 3.572], [4.753, 1.029, 6.038], [3.034, 3.796, 0.61], [6.346, 8.344, 10.222], [12.409, 0.435, 4.132], [2.386, 9.329, 2.018], [1.206, 13.463, 0.958], [2.267, 12.229, 4.381], [9.521, 7.144, 9.955], [10.09, 3.705, 11.02], [8.571, 13.125, 6.956], [5.809, 11.286, 4.337], [0.067, 3.217, 12.69]], "Te": [[6.677, 5.812, 0.144], [7.348, 0.472, 11.583], [5.63, 11.8, 8.703], [7.093, 8.915, 1.385], [4.51, 11.069, 12.545], [3.353, 8.717, 7.099], [11.994, 10.709, 6.39], [0.617, 10.594, 11.938], [10.263, 6.282, 0.181], [3.223, 6.208, 8.271], [9.253, 2.49, 2.044], [2.991, 7.043, 12.103], [6.661, 3.045, 12.699], [9.999, 3.095, 6.408], [13.344, 6.21, 10.611], [12.932, 6.762, 6.812], [1.703, 12.147, 8.035], [10.718, 10.512, 0.401], [3.252, 3.189, 9.928], [5.413, 7.725, 4.238], [9.159, 6.333, 4.278], [3.254, 0.755, 11.165], [9.591, 11.147, 10.0], [13.13, 1.915, 8.91]]}}, "structure_relaxed_by_dft": {"cubic_cell_side_angstrom": 13.538, "positions_angstrom": {"Ge": [[3.771, 7.202, 2.734], [4.401, 5.901, 0.709], [10.443, 4.943, 2.362], [3.903, 2.527, 2.522], [12.972, 6.677, 13.203], [9.459, 11.128, 6.168], [12.2, 8.98, 12.438], [11.972, 2.387, 10.999], [12.832, 9.16, 8.35], [5.521, 3.831, 10.409], [11.291, 8.248, 4.955], [7.277, 11.418, 2.781], [1.028, 0.353, 3.286], [11.812, 2.069, 2.382], [4.227, 10.01, 10.194], [2.762, 9.322, 13.32], [1.781, 9.836, 8.964], [7.265, 3.513, 7.028], [11.139, 8.936, 10.205], [8.011, 10.557, 12.59], [4.331, 12.977, 4.241], [8.821, 0.938, 4.837], [9.565, 8.346, 1.882], [12.918, 1.335, 0.316], [7.466, 10.054, 8.848], [5.674, 6.127, 9.213], [0.917, 13.474, 10.22], [11.009, 5.408, 9.223], [6.477, 2.109, 5.133], [1.076, 8.253, 4.641], [4.285, 5.223, 5.449]], "Se": [[4.774, 0.358, 2.067], [6.446, 2.239, 8.906], [12.717, 7.99, 3.017], [7.727, 12.873, 0.08], [11.549, 0.319, 12.203], [1.911, 2.499, 3.83], [7.271, 5.872, 7.477], [8.216, 9.149, 6.798], [2.177, 5.91, 4.022], [9.5, 10.914, 3.762], [12.638, 4.245, 2.893], [5.713, 3.77, 3.449], [4.52, 1.033, 5.982], [3.334, 3.742, 0.56], [6.259, 8.335, 10.227], [12.343, 0.519, 4.115], [2.726, 9.283, 2.187], [1.164, 13.448, 0.961], [2.104, 12.096, 4.377], [9.551, 7.219, 10.186], [10.048, 3.678, 10.753], [8.558, 13.148, 6.989], [5.778, 11.181, 4.702], [13.464, 3.302, 12.658]], "Te": [[6.94, 5.886, 0.134], [7.949, 0.808, 11.539], [5.534, 11.802, 8.766], [6.952, 8.939, 1.247], [4.559, 11.067, 12.6], [3.333, 8.77, 7.044], [12.065, 11.115, 6.663], [0.763, 10.543, 12.112], [10.251, 6.268, 0.092], [3.198, 6.276, 8.203], [9.314, 2.614, 1.958], [2.937, 6.902, 12.349], [6.431, 2.792, 12.742], [9.717, 3.133, 6.21], [13.274, 6.238, 10.526], [13.029, 7.052, 6.75], [2.057, 12.266, 8.099], [10.522, 10.445, 0.345], [2.927, 3.644, 10.449], [5.524, 7.491, 4.588], [9.399, 6.31, 4.33], [3.204, 1.017, 11.231], [9.63, 11.117, 9.962], [13.203, 1.837, 8.814]]}}, "run_times": ["a learned potential's quench at 0.5 K/ps in LAMMPS, 4 melts to a run, 4 runs (400 atoms): 5,595 to 7,848 s each on 4 vCPUs (AMD EPYC).", "a learned potential's quench of 6 small cells in LAMMPS (79 atoms): 250 s on 4 vCPUs (AMD EPYC).", "r²SCAN-D3 relaxation, 6 runs (78 to 82 atoms): 123 to 411 s each on 16 vCPUs (AMD EPYC, Intel Xeon).", "r²SCAN-D3 single point, 6 runs (78 to 82 atoms): 11 to 21 s each on 16 vCPUs (AMD EPYC).", "HSE06 single point, 6 runs (78 to 82 atoms): 40 to 85 s each on 16 vCPUs (AMD EPYC, Intel Xeon)."]}